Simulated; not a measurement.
{"formula": "Ba4La2Cu7O15", "space_group": "Cmmm", "property": "magnetic ground state among collinear orders", "method": {"name": "r²SCAN", "program": "dft", "known_error": "On oxides and halides that come out as metals without a U in our tests, it told rightly whether a magnet has a net moment or is an antiferromagnet in 25 of 44, and gave moments to 32 of 38 that have no magnetic order. Its competing phases and elements may have used any of our builds. Put on one zero, their energies agreed within 0.13 meV per atom in nine of ten, but about one magnetic run in fifty ended in another state."}, "notes": ["The moments are spins alone, and a site's is that within a sphere whose radius is about 0.4 of its atom's shortest bond.", "A label such as Cu3 counts that element's sites, in the structure's order.", "Without a U, r²SCAN can turn an insulating oxide or halide with moments into a metal.", "r²SCAN can give a metal moments that are too large, or that the real one lacks, and can choose the wrong order."], "caution": "Some of these results are doubtful; see the notes after them.", "structure": {"cell": {"a": 3.9, "b": 50.882, "c": 3.912}, "sites": [["Ba", "4i", 0, 0.0413, 0], ["Ba", "4i", 0, 0.1892, 0], ["La", "4i", 0, 0.1155, 0], ["Cu", "2c", 0.5, 0, 0.5], ["Cu", "4j", 0, 0.2697, 0.5], ["Cu", "4j", 0, 0.3489, 0.5], ["Cu", "4j", 0, 0.4206, 0.5], ["O", "2d", 0, 0, 0.5], ["O", "4i", 0, 0.3531, 0], ["O", "4i", 0, 0.4157, 0], ["O", "4j", 0, 0.0849, 0.5], ["O", "4j", 0, 0.1466, 0.5], ["O", "4j", 0, 0.233, 0.5], ["O", "4j", 0, 0.3052, 0.5], ["O", "4j", 0, 0.4638, 0.5]], "relaxed_in": "r²SCAN", "starting_structure": "a guess, made by putting other elements into another crystal's structure, and relaxing or resizing it with learned potentials"}, "values": {"magnetic_order": "antiferromagnetic", "kind_of_order_is_decided_in_this_method": true, "net_moment_μB_per_formula_unit": 0.0, "site_moments_μB": {"Cu3": [0.48, -0.48], "Cu4": [0.45, -0.45]}, "list_of_orders": [{"order": "the ground state's order (spins opposed in all of the Cu3–Cu4 pairs at 3.66 Å, all of the Cu3–Cu3 pairs at 3.90 Å and all of the Cu4–Cu4 pairs at 3.90 Å)", "energy_meV_per_magnetic_atom": -35}, {"order": "spins opposed in none of the Cu3–Cu4 pairs at 3.66 Å, all of the Cu3–Cu3 pairs at 3.90 Å and all of the Cu4–Cu4 pairs at 3.90 Å", "energy_meV_per_magnetic_atom": -34}, {"order": "parallel spins (0.1 μB on Cu)", "energy_meV_per_magnetic_atom": 0}]}, "ground_state": {"method": "r²SCAN", "program": "dft", "energy_above_hull_meV_per_atom": 2}, "notes_on_the_results": {"notes": ["By their coarse meshes of k-points, the list's energies can be several meV off.", "Spins are opposed in all of the Cu3–Cu4 pairs at 3.65 Å and in all of the Cu3–Cu3 pairs at 3.91 Å. The pairs that O bridges at over 140° are Cu–O–Cu at 3.91 Å (164 to 168°), all opposed.", "This is the lowest state found from 15 collinear starts. The list's distances and energies, per magnetic atom, are from rougher runs with fewer k-points, on the structure relaxed from parallel spins. With the two compared states relaxed and with the full k-points, this state lies 38 meV per magnetic atom below parallel spins. The atoms that count as magnetic here are 4/7 of the Cu."]}}